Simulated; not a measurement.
{"formula": "Ti5MoIr6", "space_group": "Immm", "property": "Bader charges", "method": {"name": "r²SCAN, with Bader's analysis of the density", "program": "our DFT code", "known_error": "In our tests on over 100 crystals, our DFT code's and VASP's mean charges of an element differed by 0.01 e in the median, and by about 0.3 e at most, in perchlorates, where our DFT code's match a calculation with all the electrons."}, "notes": ["Sites are numbered by element in the order of the structure's list, and are given only where an element's atoms differ by 0.05 e or more.", "A Bader charge is not an oxidation state: in a salt it's usually smaller, and in an alloy it also counts how the atoms share the space.", "Our own script averages the atoms' charges, and gives any maximum of the density on a bond between two like atoms of a non-metal or metalloid to those atoms.", "Electrons between the atoms, as in an electride, count as an atom's unless the density has a maximum there.", "The values leave out spin–orbit coupling."], "values": {"mean_charges_e": {"Ti": 1.55, "Mo": 0.5, "Ir": -1.37}, "charges_of_unlike_sites_e": {"Ti1": 1.58, "Ti2": 1.49, "Ti3": 1.58}, "mean_basin_volumes_Å3": {"Ti": 8.7, "Mo": 14.4, "Ir": 20.0}}, "structure": {"cell": {"a": 4.155, "b": 7.042, "c": 12.147}, "sites": [["Ti", "2a", 0, 0, 0], ["Ti", "4i", 0, 0, 0.3604], ["Ti", "4j", 0.5, 0, 0.1861], ["Mo", "2d", 0.5, 0, 0.5], ["Ir", "4h", 0, 0.2859, 0.5], ["Ir", "8l", 0, 0.2288, 0.1673]], "relaxed_in": "r²SCAN", "starting_structure": "a guess, made by putting other elements into another crystal's structure, and relaxing or resizing it with learned potentials"}, "ground_state": {"method": "r²SCAN", "program": "our DFT code", "energy_above_hull_meV_per_atom": 0, "magnetic_order": "none"}, "run_times": {"this_property": ["Our DFT code, r²SCAN single point with Bader charges (12 atoms, 480 k-points): 54 s on 4 vCPUs (AMD EPYC)."]}}